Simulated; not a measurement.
{"title": "Diffusion of Os through HfN, as an interstitial", "series": ["Guests in HfN, between the sites", "Os in conducting nitrides, between the sites"], "method": "Plane-wave PAW DFT in our DFT code, in a neutral periodic cell of the ideal crystal, of fixed size, at 0 K, with no zero-point energy or spin–orbit coupling. The learned potential PET-OMat-S 1.0 proposed starting structures, and gives none of the values. r²SCAN relaxed them with quicker settings: a 2×2×2 k-mesh, a smearing of 0.2 eV, coarser grids, larger cores for a host's late metals, and plane waves that fade out around 390 eV. r²SCAN's energies are single points at those structures, on a 6×6×6 mesh (interpolated from a coarser one) with that cutoff at 570 eV and a search for lower electronic and magnetic states, and are extrapolated from a smearing of 0.1 eV to none. PBEsol, RPBE and optB86b-vdW gave single points on the coarse mesh, with spin only where r²SCAN has moments and with those structures stretched to each one's own lattice, and take r²SCAN's correction for the mesh.", "search": "The potential found 10 forms and tried 75 paths between them. r²SCAN then made 15 relaxations, screened the saddles that could matter by single points, and made 5 climbing-image elastic bands, from bent starts. No saddle's vibrations were calculated. The search lets the guest push out a host atom that stays near, but adds no other defect to the ideal crystal. This is diffusion through the perfect lattice, while in a real film grain boundaries are often much faster.", "definitions": "The migration barrier is the highest saddle of the lowest path found on which the guest can travel without end, over the defect's lowest form. The highest saddle over the guest's own element is the solution energy plus the barrier. The guest comes from hexagonal close-packed Os. A relaxation volume is by how much the defect would swell a free crystal, and directions are on the conventional cell's three axes.", "known_errors": "Interstitials' barriers in compounds haven't been checked against measurements. In tests, a final mesh 1.6 times as dense moved 9 barriers by 0.01 eV on average (0.4% of their size, and 0.03 eV at most), and 21 vacancies' formation energies by 0.03 eV on average (1.4% of their size, and 0.13 eV at most). Cells of twice the size moved 14 barriers by 0.09 eV on average (3.0% of their size, and 0.39 eV at most), and 12 vacancies' formation energies by 0.07 eV on average (2.3% of their size, and 0.29 eV at most). VASP in our DFT code's place moved 7 barriers by 0.01 eV on average (0.3% of their size, and 0.02 eV at most), and 4 vacancies' formation energies by 0.01 eV on average (0.3% of their size, and 0.02 eV at most). The search can miss a lower path or form. Of 53 routes that a test searched again, twice as hard and with other potentials, 4 ended with a saddle or a resting form over 0.1 eV lower, and 2 with one that much higher, by up to 23% of the barrier. ", "host": {"name": "HfN", "structure": "rock salt", "space_group": "Fm-3m (225)", "r²SCAN lattice constants, Å": [4.526, 4.526, 4.526], "r²SCAN bulk modulus, GPa": 282, "supercell": "128 sites, at least 12.8 Å from their images", "formation energy, eV per atom": {"r²SCAN": -1.88, "PBEsol": -1.88, "RPBE": -1.46, "optB86b-vdW": -1.88}, "r²SCAN mean Bader charges, e": {"Hf": 2.02, "N": -2.02}, "r²SCAN chemical potentials, in eV from the pure elements'": {"Hf-rich (where N vacancies cost nothing)": {"Hf": -0.43, "N": -3.33}, "N-rich (where Hf vacancies cost nothing)": {"Hf": -1.31, "N": -2.44}}}, "values": {"migration barrier, eV": {"r²SCAN": 0.69, "PBEsol": 0.52, "RPBE": 0.63, "optB86b-vdW": 0.57}, "solution energy, eV": {"r²SCAN": 10.32, "PBEsol": 10.88, "RPBE": 9.83, "optB86b-vdW": 10.47}, "highest saddle over the guest's own element, eV": {"r²SCAN": 11.01, "PBEsol": 11.4, "RPBE": 10.46, "optB86b-vdW": 11.05}, "directions": "That barrier is for travel in all three dimensions.", "with the guest never resting on a host atom's site": {"lowest such form over the lowest of all, eV": {"r²SCAN": 0.38, "PBEsol": 0.08, "RPBE": 0.4, "optB86b-vdW": 0.23}, "migration barrier from that form, eV": {"r²SCAN": 0.31, "PBEsol": 0.44, "RPBE": 0.23, "optB86b-vdW": 0.34}}, "agreement": "r²SCAN, PBEsol, RPBE and optB86b-vdW put the migration barrier from 0.52 to 0.69 eV, a spread of 25% of r²SCAN's value."}, "rates": {"about": "Each is log₁₀ of a rate in s⁻¹, as ν exp(−E/kT) with that functional's energy. ν is 2 THz, the frequency in a sine-shaped well of the limiting hop's r²SCAN height, length and mass. That leaves out the entropy and the number of equivalent hops, which can add two or more decades, and an error of 0.1 eV is 0.75 decades at 400 °C.", "one interstitial's passages over the highest saddle": {"100 °C": {"r²SCAN": 3.0, "PBEsol": 5.2, "RPBE": 3.8, "optB86b-vdW": 4.5}, "400 °C": {"r²SCAN": 7.1, "PBEsol": 8.4, "RPBE": 7.6, "optB86b-vdW": 8.0}, "800 °C": {"r²SCAN": 9.1, "PBEsol": 9.8, "RPBE": 9.3, "optB86b-vdW": 9.6}}}, "the lowest form, in r²SCAN": {"form": "The guest is on a site of N, 0.14 Å from its centre. An atom of N lies off the sites, 1.95 Å from the guest.", "guest's nearest atoms' distances, Å": {"N": [1.95], "Hf": [2.38, 2.38, 2.38]}, "guest's Bader charge, e": -1.58, "guest's Bader volume, Å³": 19.5, "guest's moment, μB": 0.0, "relaxation volume, Å³": 28.7, "atoms around the guest (x y z from it, Å)": "N 1.13 1.12 1.12; Hf 0.08 0.08 -2.38; Hf -2.38 0.08 0.08; Hf 0.08 -2.38 0.08; Hf 0.06 2.54 0.06; Hf 0.06 0.06 2.54; Hf 2.54 0.06 0.06; N -2.27 0.09 -2.27; N 0.09 -2.27 -2.27; N -2.27 -2.27 0.09; N 2.40 -2.23 0.08; N -2.23 2.40 0.08; N 0.08 -2.23 2.40; N 2.40 0.08 -2.23; N 0.08 2.40 -2.23; N -2.23 0.08 2.40"}, "the highest saddle, in r²SCAN": {"on a hop in which": "the guest moves 1.28 Å", "guest's nearest atoms' distances, Å": {"N": [2.02, 2.03], "Hf": [2.26, 2.26]}, "guest's Bader charge, e": -0.56, "guest's Bader volume, Å³": 15.6, "guest's moment, μB": 0.0, "relaxation volume, Å³": 28.4, "atoms around the guest (x y z from it, Å)": "N -0.14 1.42 1.42; N -0.15 -1.43 -1.43; Hf -0.36 1.56 -1.59; Hf -0.35 -1.59 1.56; Hf 2.09 1.15 1.15; Hf 2.08 -1.17 -1.17; N 2.10 -1.23 1.21; N 2.10 1.21 -1.23; Hf -2.34 1.08 1.08; Hf -2.34 -1.11 -1.11; N -2.54 1.22 -1.25; N -2.54 -1.25 1.22"}, "path": {"about": "Energies here are r²SCAN's with the quicker settings, over form A, which is the lowest with the final ones. These hops can be repeated without end, and each round advances the guest by 1.6 Å along [1 -1 0] on average.", "forms": {"A": {"energy, eV": 0.0, "form": "The guest is on a site of N, 0.14 Å from its centre. An atom of N lies off the sites, 1.95 Å from the guest."}, "B": {"energy, eV": 0.36, "form": "The guest lies off the sites, 1.18 Å from the nearest. Empty or shared site: Hf (1.2 Å from the guest). An atom of Hf (2.3 Å from the guest) lies off the sites, 2.06 Å from an atom of N."}}, "hops": [{"from": "B", "to": "B", "in which": "the guest moves 1.36 Å and an atom of Hf moves 1.25 Å", "top, eV": 0.58}, {"from": "B", "to": "B", "in which": "the guest moves 1.28 Å", "top, eV": 0.6}]}, "run_times": ["r²SCAN relaxation of the perfect supercell, in our DFT code (128 atoms): 129 s on 16 vCPUs (AMD EPYC).", "r²SCAN single points at the full cutoff, on the fine mesh with a search for lower electronic states, and on the coarse mesh, in our DFT code, 5 runs (128 to 129 atoms): 58 to 74 s each on one H100.", "single points in PBEsol, RPBE, optB86b-vdW, in our DFT code (128 atoms): 234 s on 8 vCPUs (AMD EPYC).", "relaxations of a reference crystal or molecule in each functional, in our DFT code, 8 runs (2 atoms): 7 to 40 s each on 8 vCPUs (AMD EPYC, Intel Xeon).", "a search for forms and paths with the learned potential PET-OMat-S 1.0, which only proposes structures (129 atoms): 1,204 s on 8 vCPUs (AMD EPYC).", "a stretch of the search for the lowest path, which is many r²SCAN relaxations and elastic bands, in our DFT code (129 atoms): 270 s on one H100.", "single points in PBEsol, RPBE, optB86b-vdW, in our DFT code (129 atoms): 40 s on one H100."]}